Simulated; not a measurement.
{"series": "Thermal ALD on η₂-CuAl(001) with Al(CH3)2Cl and then H2", "what_changes": "the metal's precursor", "about": "These values are gathered from the members' own records, and the series may have further members that aren't given here. A pair of members is compared in the methods that have both. The methods disagree on it if two put it in opposite orders, each by more than any stated margin, and it's otherwise too close to tell if one is within that margin. Signs are counted likewise. A percentage is null where the mean size is within the margin. Agreement between methods doesn't show that they're right.", "quantities": [{"quantity": "the lowest temperature at which the film grows, limited or not, in K", "methods_and_checks": ["Our own mean-field simulations of thermal ALD on one face of the film, every 25 °C from 50 to 650 °C, with rate constants from plane-wave DFT: rev-vdW-DF2's structures and vibrations, and each functional's single points. Doses are 10 Pa of the precursor for 2 s and 100 Pa of each co-reactant for 10 s. optB88-vdW is close kin to rev-vdW-DF2, and RPBE has no dispersion, which can give a molecule a false barrier to landing. The model has only the film's own surface and buries free carbon only where a quantity says so, so it can miss the decomposition that ends a real window. It assumes that by-products never return, so that an uphill cycle can run, that a dose of Si or B limits itself, and that just one layer of a compound film can react in a cycle, and mixes freely. It also assumes that H and a co-reactant's own species don't crowd the precursor's, though in DFT's layers they do. Many windows rest on that, so a note gives rev-vdW-DF2's value with shared crowding where it differs. Each cycle has its own list of steps, whose choice can change a carbon-bearing precursor's growth hundreds of times, and decide whether there is any. A full layer can jam, since a step's products need their whole size in it, which can give a false lack of growth. Growth can be very sensitive to those sizes: making one residue 7% smaller cut one cycle's a hundredfold, and giving fragments that differ only in H their own sizes, in place of one, moved some onsets by over 200 K, in several functionals alike. Growth counts as the film's where it's near its composition, the precursor doesn't go on depositing with its residues, and no one foreign solid stays favoured, with over one atom a nm² of its foreign elements on the face, through all the doses (in unlimited growth, the precursor's) of the last cycle, or of most of the last ones where they swing. One usually is after some dose, so a real film may be impure. Growth doesn't count as self-limited where a longer dose of the precursor, or of a co-reactant with Al or Zn, was found to raise the deposit steeply, to several layers. All four functionals put every checked deposition from a halide, a carbonyl or RuO4 too far uphill, by about half of its enthalpy's mean size, so a lack of growth, or etching, may be false even where they agree. This model missed our pass mark against published processes (70% of each outcome right, and temperatures within 50 K, better than guessing their median and 75% in order). So did an earlier version, whose cases guided its changes. It ran at its own doses, on flat faces, and is fitted to no case, but wasn't built blind to any. Growth counted, self-limited or not, at any temperature that the paper tried, unless one foreign solid stayed favoured. The figures are rev-vdW-DF2's. Its new cases are too few for a pass. Of 6 processes that grew the metal, it grew it in 3, but all of those are just old cases with one more dose. In 6 that grew an oxide or a nitride, it grew no metal, but nothing else either. For 7 precursors, its temperatures of decomposition were a mean 219 K from the published ones (42% of the absolute temperature; +162 K with its sign), or 120 K (23%; +40 K) if their carbon can become graphite, against 85 K for guessing their median. Many of the published ones are only upper bounds, and one is disputed. On the old cases, which are no test of the changes, it grew the metal in 19 of the 24 that did (RPBE in 4, and rev-vdW-DF2 in 2 if every adsorbate crowds every other), and wrongly in 3 of the 11 that didn't. It was off by 78 K (16%; +58 K) in 18 lowest reported temperatures of growth, against 47 K for guessing, and by 267 K (50%; +255 K) in 8 of decomposition, or 126 K (24%; +37 K) with graphite, against 86 K. Temperatures outside 50 to 650 °C count as those ends, and without graphite 9 of the 15 precursors didn't decompose below 650 °C. Most of the processes that grew the metal burn the ligands of Ru, Rh or Ir, and none confirms the model's growth from a chloride, or of a silicide or an aluminide. The model also missed our pass mark on published processes for Co, Cu, Ni, Pt, W and four nitrides, with no silicide or aluminide among them. They were listed beforehand, but the model was then changed after runs on closely related cycles, and a few weren't calculated. In rev-vdW-DF2 it grew the metal in 13 of 15 that did (7 if every adsorbate crowds every other, and 4 in RPBE), though two of those were only a Cu precursor's own decomposition. The count stayed at 13 until more of nitrogen's steps were added, which made it 14, but that came after these results had been seen, so the gain is no test. It grew the metal in just 2 of 12 more that had been set aside as poorer tests. It grew a conducting nitride in 2 of 10 that did, and only from 450 °C. Of 28 that gave an oxide, another nitride or nothing, it wrongly grew the conductor in 11 (4 with that crowding), and nothing in 14. With O₂ or O₃ as the only co-reactant, all 12 processes of Co, Cu, Ni and W really gave oxides, but it gave the metal in 7. It was off by a mean 122 K (23% of the absolute temperature; +89 K with its sign) in 11 lowest reported temperatures of growth, most of all on the nitrides, against 79 K for guessing their median. In 11 temperatures of decomposition, many only bounds and none on Cu or Ni, it was off by 264 K (51%; +264 K), or 135 K (26%; +84 K) with graphite, against 66 K. Those figures count as 650 °C the 2 that didn't grow below that, and the 7 that didn't decompose (1 with graphite)."], "members": [{"member": "Cu(P(CH3)3)(acac)", "note": "None up to 923 K in rev-vdW-DF2, r²SCAN+rVV10 and optB88-vdW. The cycles already deposit from 823 K in RPBE (solid Al2O3), and only the favouring of that solid keeps this from counting. How much of it would form wasn't calculated. Any metal from the precursor by itself grows at this compound face's rates, though it would soon cover the face, so such growth may be false. The precursor's carbon has no sink in the model's main runs, so any that stays shuts the face, and limits the growth by assumption. A lack of deposition by the precursor alone, or a window's upper end, is therefore no sign that it's stable. In the other limit, if its carbon can also become graphite with no barrier, which may be too easy, the precursor alone still stops up to 650 °C in rev-vdW-DF2. Other residues, or fragments that don't reach bare C, can still shut the face, so that is no sign of stability either. Near or below the simulated amounts of O*, DFT's layers rebuild the face or react, so their saturation is unsure, and a real face may go on reacting.", "RPBE": 873.0}, {"member": "Cu(P(CH3)3)Cp", "note": "None up to 923 K in r²SCAN+rVV10 and optB88-vdW. With shared crowding, none. The cycles already deposit from 598 K in r²SCAN+rVV10 (solid C) and 623 K in RPBE (solid C), and only the favouring of that solid keeps this from counting. How much of it would form wasn't calculated. As the precursor lands, a ligand already lets go of much of its hold on the metal, so its binding includes that, and its first barriers aren't those of the whole molecule. Whether a search finds such a form is partly chance, and can make similar precursors' binding differ by over 2 eV. The precursor's carbon has no sink in the model's main runs, so any that stays shuts the face, and limits the growth by assumption. A lack of deposition by the precursor alone, or a window's upper end, is therefore no sign that it's stable. In the other limit, if its carbon can also become graphite with no barrier, which may be too easy, the precursor alone first goes on depositing at 475 °C in rev-vdW-DF2. Only bare C atoms and chains become graphite, so any other fragments can jam the face, and delay that by over 100 K. At 325 to 350 °C in RPBE the cycles don't settle, but swing, and their mean is given. Such swings need the model's uniform layer, and may not be real. In rev-vdW-DF2 at 300 to 400 °C a dose converts or removes nearly all of the main solid in the one layer within reach, so with a deeper reach it might go on. Near or below the simulated amounts of CH3* and Cl*, DFT's layers rebuild the face or react, so their saturation is unsure, and a real face may go on reacting.", "rev-vdW-DF2": 848.0, "RPBE": 698.0}, {"member": "Cu(acac)2", "note": "None up to 923 K in rev-vdW-DF2, r²SCAN+rVV10, optB88-vdW and RPBE. The cycles already deposit from 723 K in rev-vdW-DF2 (solid Al2O3), 548 K in r²SCAN+rVV10 (solid Al2O3) and 523 K in RPBE (solid Al2O3), and only the favouring of that solid keeps this from counting. How much of it would form wasn't calculated. Any metal from the precursor by itself grows at this compound face's rates, though it would soon cover the face, so such growth may be false. As the precursor lands, a ligand already lets go of much of its hold on the metal, so its binding includes that, and its first barriers aren't those of the whole molecule. Whether a search finds such a form is partly chance, and can make similar precursors' binding differ by over 2 eV. The precursor's carbon has no sink in the model's main runs, so any that stays shuts the face, and limits the growth by assumption. A lack of deposition by the precursor alone, or a window's upper end, is therefore no sign that it's stable. In the other limit, if its carbon can also become graphite with no barrier, which may be too easy, the precursor alone still stops up to 650 °C in rev-vdW-DF2. Other residues, or fragments that don't reach bare C, can still shut the face, so that is no sign of stability either. At 250 °C in RPBE the cycles don't settle, but swing, and their mean is given. Such swings need the model's uniform layer, and may not be real. Near or below the simulated amounts of O*, DFT's layers rebuild the face or react, so their saturation is unsure, and a real face may go on reacting."}, {"member": "Cu(dmap)2", "note": "None up to 923 K in rev-vdW-DF2, r²SCAN+rVV10, optB88-vdW and RPBE. The cycles already deposit from 623 K in r²SCAN+rVV10 (solid C), and only the favouring of that solid keeps this from counting. How much of it would form wasn't calculated. Any metal from the precursor by itself grows at this compound face's rates, though it would soon cover the face, so such growth may be false. As the precursor lands, a ligand already lets go of much of its hold on the metal, so its binding includes that, and its first barriers aren't those of the whole molecule. Whether a search finds such a form is partly chance, and can make similar precursors' binding differ by over 2 eV. The precursor's carbon has no sink in the model's main runs, so any that stays shuts the face, and limits the growth by assumption. A lack of deposition by the precursor alone, or a window's upper end, is therefore no sign that it's stable. In the other limit, if its carbon can also become graphite with no barrier, which may be too easy, the precursor alone first goes on depositing at 175 °C in rev-vdW-DF2. Only bare C atoms and chains become graphite, so any other fragments can jam the face, and delay that by over 100 K. In rev-vdW-DF2 at 375 to 400 °C a dose converts or removes nearly all of the main solid in the one layer within reach, so with a deeper reach it might go on. Near or below the simulated amounts of Cl* and O*, DFT's layers rebuild the face or react, so their saturation is unsure, and a real face may go on reacting."}, {"member": "Cu(hfac)(cod)", "note": "None up to 923 K in r²SCAN+rVV10. With shared crowding, none. The cycles already deposit from 798 K in RPBE (solid Al2O3), and only the favouring of that solid keeps this from counting. How much of it would form wasn't calculated. As the precursor lands, a ligand already lets go of much of its hold on the metal, so its binding includes that, and its first barriers aren't those of the whole molecule. Whether a search finds such a form is partly chance, and can make similar precursors' binding differ by over 2 eV. The precursor's carbon has no sink in the model's main runs, so any that stays shuts the face, and limits the growth by assumption. A lack of deposition by the precursor alone, or a window's upper end, is therefore no sign that it's stable. In the other limit, if its carbon can also become graphite with no barrier, which may be too easy, the precursor alone still stops up to 650 °C in rev-vdW-DF2. Other residues, or fragments that don't reach bare C, can still shut the face, so that is no sign of stability either. Near or below the simulated amounts of F* and O*, DFT's layers rebuild the face or react, so their saturation is unsure, and a real face may go on reacting.", "rev-vdW-DF2": 873.0, "optB88-vdW": 923.0, "RPBE": 873.0}, {"member": "Cu(hfac)(vtms)", "note": "None up to 923 K in r²SCAN+rVV10. As the precursor lands, a ligand already lets go of much of its hold on the metal, so its binding includes that, and its first barriers aren't those of the whole molecule. Whether a search finds such a form is partly chance, and can make similar precursors' binding differ by over 2 eV. The precursor's carbon has no sink in the model's main runs, so any that stays shuts the face, and limits the growth by assumption. A lack of deposition by the precursor alone, or a window's upper end, is therefore no sign that it's stable. In the other limit, if its carbon can also become graphite with no barrier, which may be too easy, the precursor alone still stops up to 650 °C in rev-vdW-DF2. Other residues, or fragments that don't reach bare C, can still shut the face, so that is no sign of stability either. Near or below the simulated amounts of F* and O*, DFT's layers rebuild the face or react, so their saturation is unsure, and a real face may go on reacting.", "rev-vdW-DF2": 873.0, "optB88-vdW": 898.0, "RPBE": 898.0}, {"member": "Cu(hfac)2", "note": "None up to 923 K in r²SCAN+rVV10 and RPBE. With shared crowding, none. As the precursor lands, a ligand already lets go of much of its hold on the metal, so its binding includes that, and its first barriers aren't those of the whole molecule. Whether a search finds such a form is partly chance, and can make similar precursors' binding differ by over 2 eV. The precursor's carbon has no sink in the model's main runs, so any that stays shuts the face, and limits the growth by assumption. A lack of deposition by the precursor alone, or a window's upper end, is therefore no sign that it's stable. In the other limit, if its carbon can also become graphite with no barrier, which may be too easy, the precursor alone still stops up to 650 °C in rev-vdW-DF2. Other residues, or fragments that don't reach bare C, can still shut the face, so that is no sign of stability either. Near or below the simulated amounts of F* and O*, DFT's layers rebuild the face or react, so their saturation is unsure, and a real face may go on reacting.", "rev-vdW-DF2": 898.0, "optB88-vdW": 923.0}, {"member": "[Cu(Me-amd)]2", "note": "None up to 923 K in rev-vdW-DF2, r²SCAN+rVV10, optB88-vdW and RPBE. In rev-vdW-DF2 it may lie at a temperature above 673 K whose equations couldn't be integrated. The cycles already deposit from 598 K in r²SCAN+rVV10 (solid AlN), and only the favouring of that solid keeps this from counting. How much of it would form wasn't calculated. Any metal from the precursor by itself grows at this compound face's rates, though it would soon cover the face, so such growth may be false. At 325 °C in rev-vdW-DF2 the deposit rises in step with the precursor's dose, though the precursor alone deposits almost nothing. That run has only the shared steps, and may crowd the precursor's own O, N or Si differently, so either result may be false. As the precursor lands, a ligand already lets go of much of its hold on the metal, so its binding includes that, and its first barriers aren't those of the whole molecule. Whether a search finds such a form is partly chance, and can make similar precursors' binding differ by over 2 eV. The precursor's carbon has no sink in the model's main runs, so any that stays shuts the face, and limits the growth by assumption. A lack of deposition by the precursor alone, or a window's upper end, is therefore no sign that it's stable. In the other limit, if its carbon can also become graphite with no barrier, which may be too easy, the precursor alone first goes on depositing at 225 °C in rev-vdW-DF2. Only bare C atoms and chains become graphite, so any other fragments can jam the face, and delay that by over 100 K. Growth counts as self-limited at 250 to 300 °C in rev-vdW-DF2; 250 to 325 °C in optB88-vdW, though it's unlimited at a lower temperature. Only thresholds tell the two apart, so it may still rise in step with the dose. In rev-vdW-DF2 at 325 and 375 to 400 °C a dose converts or removes nearly all of the main solid in the one layer within reach, so with a deeper reach it might go on. Near or below the simulated amounts of CH3* and Cl*, DFT's layers rebuild the face or react, so their saturation is unsure, and a real face may go on reacting."}, {"member": "[Cu(iPr-amd)]2", "note": "None up to 923 K in r²SCAN+rVV10 and optB88-vdW. With shared crowding, 748 K. The cycles already deposit from 723 K in RPBE (solid C), and only the favouring of that solid keeps this from counting. How much of it would form wasn't calculated. Any metal from the precursor by itself grows at this compound face's rates, though it would soon cover the face, so such growth may be false. As the precursor lands, a ligand already lets go of much of its hold on the metal, so its binding includes that, and its first barriers aren't those of the whole molecule. Whether a search finds such a form is partly chance, and can make similar precursors' binding differ by over 2 eV. The precursor's carbon has no sink in the model's main runs, so any that stays shuts the face, and limits the growth by assumption. A lack of deposition by the precursor alone, or a window's upper end, is therefore no sign that it's stable. In the other limit, if its carbon can also become graphite with no barrier, which may be too easy, the precursor alone first goes on depositing at 525 °C in rev-vdW-DF2. Only bare C atoms and chains become graphite, so any other fragments can jam the face, and delay that by over 100 K. Growth counts as self-limited at 625 to 650 °C in RPBE, though it's unlimited at a lower temperature. Only thresholds tell the two apart, so it may still rise in step with the dose. At 275 °C in optB88-vdW, where no growth is given, Cu starts to deposit within 200 more cycles, though perhaps not as the pure film. A functional was run so long at one temperature at most, so growth may start late at others too. Near or below the simulated amounts of CH3* and Cl*, DFT's layers rebuild the face or react, so their saturation is unsure, and a real face may go on reacting.", "rev-vdW-DF2": 773.0, "RPBE": 748.0}, {"member": "[CuCl]3", "note": "None up to 923 K in rev-vdW-DF2 and optB88-vdW. For this halide the functionals may err downhill. rev-vdW-DF2's enthalpy of 1/4 [CuCl]4(g) → Cu(s) + 1/2 Cl2(g) at 25 °C is 0.72 eV, 28% under ωB97M-V's 1.00 (which uses the metal's measured sublimation), and optB88-vdW's is near it. So their growth, above all by the precursor alone, may be false or begin too cold. Any metal from the precursor by itself grows at this compound face's rates, though it would soon cover the face, so such growth may be false. In rev-vdW-DF2 CuCl's dose is over 10,000 times its vapour pressure at 50 °C, so it would probably just condense there. The model doesn't let it, so any growth there may be false. Growth counts as self-limited at 575 to 650 °C in RPBE, though it's unlimited at a lower temperature. Only thresholds tell the two apart, so it may still rise in step with the dose. In rev-vdW-DF2 at 325 to 400 °C a dose converts or removes nearly all of the main solid in the one layer within reach, so with a deeper reach it might go on. Near or below the simulated amounts of CH3* and Cl*, DFT's layers rebuild the face or react, so their saturation is unsure, and a real face may go on reacting.", "r²SCAN+rVV10": 623.0, "RPBE": 648.0}, {"member": "[CuI]3", "note": "None up to 923 K in rev-vdW-DF2 and optB88-vdW. For this halide the functionals may err downhill. rev-vdW-DF2's enthalpy of 1/4 [CuI]4(g) → Cu(s) + 1/2 I2(g) at 25 °C is 0.16 eV, 62% under ωB97M-V's 0.42 (which uses the metal's measured sublimation), and optB88-vdW's is near it. So their growth, above all by the precursor alone, may be false or begin too cold. Any metal from the precursor by itself grows at this compound face's rates, though it would soon cover the face, so such growth may be false. In rev-vdW-DF2 CuI's dose is over 10,000 times its vapour pressure at 50 to 175 °C, so it would probably just condense there. The model doesn't let it, so any growth there may be false. Near or below the simulated amounts of CH3* and Cl*, DFT's layers rebuild the face or react, so their saturation is unsure, and a real face may go on reacting.", "r²SCAN+rVV10": 923.0, "RPBE": 648.0}], "agreement": {"all methods but RPBE": {"on_each_member's_sign": {"agree": 3, "disagree": 0}, "on_each_pair's_order": {"agree": 0, "disagree": 0, "too_close_to_tell": 3}}, "all methods": {"on_each_member's_sign": {"agree": 7, "disagree": 0}, "on_each_pair's_order": {"agree": 2, "disagree": 1, "too_close_to_tell": 6}}, "optB88-vdW against rev-vdW-DF2": {"on_each_member's_sign": {"agree": 3, "disagree": 0}, "on_each_pair's_order": {"agree": 0, "disagree": 0, "too_close_to_tell": 3}, "mean_difference": 33.3, "mean_absolute_difference_as_percent_of_the_mean_size": 3.8, "mean_absolute_difference_in_changes_between_members_as_percent_of_their_mean_size": null}, "RPBE against rev-vdW-DF2": {"on_each_member's_sign": {"agree": 4, "disagree": 0}, "on_each_pair's_order": {"agree": 2, "disagree": 1, "too_close_to_tell": 3}, "mean_difference": -37.5, "mean_absolute_difference_as_percent_of_the_mean_size": 5.9, "mean_absolute_difference_in_changes_between_members_as_percent_of_their_mean_size": 169.2}}}, {"quantity": "the lowest temperature at which the precursor by itself goes on depositing its metal, or a carbide, nitride, oxide or phosphide of it, in K", "methods_and_checks": ["Our own mean-field simulations of thermal ALD on one face of the film, every 25 °C from 50 to 650 °C, with rate constants from plane-wave DFT: rev-vdW-DF2's structures and vibrations, and each functional's single points. Doses are 10 Pa of the precursor for 2 s and 100 Pa of each co-reactant for 10 s. optB88-vdW is close kin to rev-vdW-DF2, and RPBE has no dispersion, which can give a molecule a false barrier to landing. The model has only the film's own surface and buries free carbon only where a quantity says so, so it can miss the decomposition that ends a real window. It assumes that by-products never return, so that an uphill cycle can run, that a dose of Si or B limits itself, and that just one layer of a compound film can react in a cycle, and mixes freely. It also assumes that H and a co-reactant's own species don't crowd the precursor's, though in DFT's layers they do. Many windows rest on that, so a note gives rev-vdW-DF2's value with shared crowding where it differs. Each cycle has its own list of steps, whose choice can change a carbon-bearing precursor's growth hundreds of times, and decide whether there is any. A full layer can jam, since a step's products need their whole size in it, which can give a false lack of growth. Growth can be very sensitive to those sizes: making one residue 7% smaller cut one cycle's a hundredfold, and giving fragments that differ only in H their own sizes, in place of one, moved some onsets by over 200 K, in several functionals alike. Growth counts as the film's where it's near its composition, the precursor doesn't go on depositing with its residues, and no one foreign solid stays favoured, with over one atom a nm² of its foreign elements on the face, through all the doses (in unlimited growth, the precursor's) of the last cycle, or of most of the last ones where they swing. One usually is after some dose, so a real film may be impure. Growth doesn't count as self-limited where a longer dose of the precursor, or of a co-reactant with Al or Zn, was found to raise the deposit steeply, to several layers. All four functionals put every checked deposition from a halide, a carbonyl or RuO4 too far uphill, by about half of its enthalpy's mean size, so a lack of growth, or etching, may be false even where they agree. This model missed our pass mark against published processes (70% of each outcome right, and temperatures within 50 K, better than guessing their median and 75% in order). So did an earlier version, whose cases guided its changes. It ran at its own doses, on flat faces, and is fitted to no case, but wasn't built blind to any. Growth counted, self-limited or not, at any temperature that the paper tried, unless one foreign solid stayed favoured. The figures are rev-vdW-DF2's. Its new cases are too few for a pass. Of 6 processes that grew the metal, it grew it in 3, but all of those are just old cases with one more dose. In 6 that grew an oxide or a nitride, it grew no metal, but nothing else either. For 7 precursors, its temperatures of decomposition were a mean 219 K from the published ones (42% of the absolute temperature; +162 K with its sign), or 120 K (23%; +40 K) if their carbon can become graphite, against 85 K for guessing their median. Many of the published ones are only upper bounds, and one is disputed. On the old cases, which are no test of the changes, it grew the metal in 19 of the 24 that did (RPBE in 4, and rev-vdW-DF2 in 2 if every adsorbate crowds every other), and wrongly in 3 of the 11 that didn't. It was off by 78 K (16%; +58 K) in 18 lowest reported temperatures of growth, against 47 K for guessing, and by 267 K (50%; +255 K) in 8 of decomposition, or 126 K (24%; +37 K) with graphite, against 86 K. Temperatures outside 50 to 650 °C count as those ends, and without graphite 9 of the 15 precursors didn't decompose below 650 °C. Most of the processes that grew the metal burn the ligands of Ru, Rh or Ir, and none confirms the model's growth from a chloride, or of a silicide or an aluminide. The model also missed our pass mark on published processes for Co, Cu, Ni, Pt, W and four nitrides, with no silicide or aluminide among them. They were listed beforehand, but the model was then changed after runs on closely related cycles, and a few weren't calculated. In rev-vdW-DF2 it grew the metal in 13 of 15 that did (7 if every adsorbate crowds every other, and 4 in RPBE), though two of those were only a Cu precursor's own decomposition. The count stayed at 13 until more of nitrogen's steps were added, which made it 14, but that came after these results had been seen, so the gain is no test. It grew the metal in just 2 of 12 more that had been set aside as poorer tests. It grew a conducting nitride in 2 of 10 that did, and only from 450 °C. Of 28 that gave an oxide, another nitride or nothing, it wrongly grew the conductor in 11 (4 with that crowding), and nothing in 14. With O₂ or O₃ as the only co-reactant, all 12 processes of Co, Cu, Ni and W really gave oxides, but it gave the metal in 7. It was off by a mean 122 K (23% of the absolute temperature; +89 K with its sign) in 11 lowest reported temperatures of growth, most of all on the nitrides, against 79 K for guessing their median. In 11 temperatures of decomposition, many only bounds and none on Cu or Ni, it was off by 264 K (51%; +264 K), or 135 K (26%; +84 K) with graphite, against 66 K. Those figures count as 650 °C the 2 that didn't grow below that, and the 7 that didn't decompose (1 with graphite)."], "members": [{"member": "Cu(P(CH3)3)(acac)", "note": "No temperature can be given in rev-vdW-DF2, r²SCAN+rVV10 and optB88-vdW. Any metal from the precursor by itself grows at this compound face's rates, though it would soon cover the face, so such growth may be false. The precursor's carbon has no sink in the model's main runs, so any that stays shuts the face, and limits the growth by assumption. A lack of deposition by the precursor alone, or a window's upper end, is therefore no sign that it's stable. In the other limit, if its carbon can also become graphite with no barrier, which may be too easy, the precursor alone still stops up to 650 °C in rev-vdW-DF2. Other residues, or fragments that don't reach bare C, can still shut the face, so that is no sign of stability either. Near or below the simulated amounts of O*, DFT's layers rebuild the face or react, so their saturation is unsure, and a real face may go on reacting.", "RPBE": 898.0}, {"member": "Cu(P(CH3)3)Cp", "note": "No temperature can be given in rev-vdW-DF2, r²SCAN+rVV10, optB88-vdW and RPBE. As the precursor lands, a ligand already lets go of much of its hold on the metal, so its binding includes that, and its first barriers aren't those of the whole molecule. Whether a search finds such a form is partly chance, and can make similar precursors' binding differ by over 2 eV. The precursor's carbon has no sink in the model's main runs, so any that stays shuts the face, and limits the growth by assumption. A lack of deposition by the precursor alone, or a window's upper end, is therefore no sign that it's stable. In the other limit, if its carbon can also become graphite with no barrier, which may be too easy, the precursor alone first goes on depositing at 475 °C in rev-vdW-DF2. Only bare C atoms and chains become graphite, so any other fragments can jam the face, and delay that by over 100 K. Near or below the simulated amounts of CH3*, DFT's layers rebuild the face or react, so their saturation is unsure, and a real face may go on reacting."}, {"member": "Cu(acac)2", "note": "No temperature can be given in rev-vdW-DF2, r²SCAN+rVV10 and optB88-vdW. Any metal from the precursor by itself grows at this compound face's rates, though it would soon cover the face, so such growth may be false. As the precursor lands, a ligand already lets go of much of its hold on the metal, so its binding includes that, and its first barriers aren't those of the whole molecule. Whether a search finds such a form is partly chance, and can make similar precursors' binding differ by over 2 eV. The precursor's carbon has no sink in the model's main runs, so any that stays shuts the face, and limits the growth by assumption. A lack of deposition by the precursor alone, or a window's upper end, is therefore no sign that it's stable. In the other limit, if its carbon can also become graphite with no barrier, which may be too easy, the precursor alone still stops up to 650 °C in rev-vdW-DF2. Other residues, or fragments that don't reach bare C, can still shut the face, so that is no sign of stability either. Near or below the simulated amounts of O*, DFT's layers rebuild the face or react, so their saturation is unsure, and a real face may go on reacting.", "RPBE": 923.0}, {"member": "Cu(dmap)2", "note": "With shared crowding, 548 K. Any metal from the precursor by itself grows at this compound face's rates, though it would soon cover the face, so such growth may be false. As the precursor lands, a ligand already lets go of much of its hold on the metal, so its binding includes that, and its first barriers aren't those of the whole molecule. Whether a search finds such a form is partly chance, and can make similar precursors' binding differ by over 2 eV. The precursor's carbon has no sink in the model's main runs, so any that stays shuts the face, and limits the growth by assumption. A lack of deposition by the precursor alone, or a window's upper end, is therefore no sign that it's stable. In the other limit, if its carbon can also become graphite with no barrier, which may be too easy, the precursor alone first goes on depositing at 175 °C in rev-vdW-DF2. Only bare C atoms and chains become graphite, so any other fragments can jam the face, and delay that by over 100 K. Near or below the simulated amounts of O*, DFT's layers rebuild the face or react, so their saturation is unsure, and a real face may go on reacting.", "rev-vdW-DF2": 448.0, "r²SCAN+rVV10": 473.0, "optB88-vdW": 473.0, "RPBE": 473.0}, {"member": "Cu(hfac)(cod)", "note": "No temperature can be given in rev-vdW-DF2, r²SCAN+rVV10, optB88-vdW and RPBE. As the precursor lands, a ligand already lets go of much of its hold on the metal, so its binding includes that, and its first barriers aren't those of the whole molecule. Whether a search finds such a form is partly chance, and can make similar precursors' binding differ by over 2 eV. The precursor's carbon has no sink in the model's main runs, so any that stays shuts the face, and limits the growth by assumption. A lack of deposition by the precursor alone, or a window's upper end, is therefore no sign that it's stable. In the other limit, if its carbon can also become graphite with no barrier, which may be too easy, the precursor alone still stops up to 650 °C in rev-vdW-DF2. Other residues, or fragments that don't reach bare C, can still shut the face, so that is no sign of stability either. Near or below the simulated amounts of F* and O*, DFT's layers rebuild the face or react, so their saturation is unsure, and a real face may go on reacting."}, {"member": "Cu(hfac)(vtms)", "note": "No temperature can be given in rev-vdW-DF2, r²SCAN+rVV10, optB88-vdW and RPBE. As the precursor lands, a ligand already lets go of much of its hold on the metal, so its binding includes that, and its first barriers aren't those of the whole molecule. Whether a search finds such a form is partly chance, and can make similar precursors' binding differ by over 2 eV. The precursor's carbon has no sink in the model's main runs, so any that stays shuts the face, and limits the growth by assumption. A lack of deposition by the precursor alone, or a window's upper end, is therefore no sign that it's stable. In the other limit, if its carbon can also become graphite with no barrier, which may be too easy, the precursor alone still stops up to 650 °C in rev-vdW-DF2. Other residues, or fragments that don't reach bare C, can still shut the face, so that is no sign of stability either. Near or below the simulated amounts of F* and O*, DFT's layers rebuild the face or react, so their saturation is unsure, and a real face may go on reacting."}, {"member": "Cu(hfac)2", "note": "No temperature can be given in rev-vdW-DF2, r²SCAN+rVV10, optB88-vdW and RPBE. As the precursor lands, a ligand already lets go of much of its hold on the metal, so its binding includes that, and its first barriers aren't those of the whole molecule. Whether a search finds such a form is partly chance, and can make similar precursors' binding differ by over 2 eV. The precursor's carbon has no sink in the model's main runs, so any that stays shuts the face, and limits the growth by assumption. A lack of deposition by the precursor alone, or a window's upper end, is therefore no sign that it's stable. In the other limit, if its carbon can also become graphite with no barrier, which may be too easy, the precursor alone still stops up to 650 °C in rev-vdW-DF2. Other residues, or fragments that don't reach bare C, can still shut the face, so that is no sign of stability either. Near or below the simulated amounts of F* and O*, DFT's layers rebuild the face or react, so their saturation is unsure, and a real face may go on reacting."}, {"member": "[Cu(Me-amd)]2", "note": "Any metal from the precursor by itself grows at this compound face's rates, though it would soon cover the face, so such growth may be false. At 325 °C in rev-vdW-DF2 the deposit rises in step with the precursor's dose, though the precursor alone deposits almost nothing. That run has only the shared steps, and may crowd the precursor's own O, N or Si differently, so either result may be false. As the precursor lands, a ligand already lets go of much of its hold on the metal, so its binding includes that, and its first barriers aren't those of the whole molecule. Whether a search finds such a form is partly chance, and can make similar precursors' binding differ by over 2 eV. The precursor's carbon has no sink in the model's main runs, so any that stays shuts the face, and limits the growth by assumption. A lack of deposition by the precursor alone, or a window's upper end, is therefore no sign that it's stable. In the other limit, if its carbon can also become graphite with no barrier, which may be too easy, the precursor alone first goes on depositing at 225 °C in rev-vdW-DF2. Only bare C atoms and chains become graphite, so any other fragments can jam the face, and delay that by over 100 K. Near or below the simulated amounts of CH3*, DFT's layers rebuild the face or react, so their saturation is unsure, and a real face may go on reacting.", "rev-vdW-DF2": 498.0, "r²SCAN+rVV10": 548.0, "optB88-vdW": 498.0, "RPBE": 523.0}, {"member": "[Cu(iPr-amd)]2", "note": "Any metal from the precursor by itself grows at this compound face's rates, though it would soon cover the face, so such growth may be false. As the precursor lands, a ligand already lets go of much of its hold on the metal, so its binding includes that, and its first barriers aren't those of the whole molecule. Whether a search finds such a form is partly chance, and can make similar precursors' binding differ by over 2 eV. The precursor's carbon has no sink in the model's main runs, so any that stays shuts the face, and limits the growth by assumption. A lack of deposition by the precursor alone, or a window's upper end, is therefore no sign that it's stable. In the other limit, if its carbon can also become graphite with no barrier, which may be too easy, the precursor alone first goes on depositing at 525 °C in rev-vdW-DF2. Only bare C atoms and chains become graphite, so any other fragments can jam the face, and delay that by over 100 K. Near or below the simulated amounts of CH3*, DFT's layers rebuild the face or react, so their saturation is unsure, and a real face may go on reacting.", "rev-vdW-DF2": 823.0, "r²SCAN+rVV10": 823.0, "optB88-vdW": 848.0, "RPBE": 723.0}, {"member": "[CuCl]3", "note": "None up to 923 K in RPBE. For this halide the functionals may err downhill. rev-vdW-DF2's enthalpy of 1/4 [CuCl]4(g) → Cu(s) + 1/2 Cl2(g) at 25 °C is 0.72 eV, 28% under ωB97M-V's 1.00 (which uses the metal's measured sublimation), and optB88-vdW's is near it. So their growth, above all by the precursor alone, may be false or begin too cold. Any metal from the precursor by itself grows at this compound face's rates, though it would soon cover the face, so such growth may be false. In rev-vdW-DF2 CuCl's dose is over 10,000 times its vapour pressure at 50 °C, so it would probably just condense there. The model doesn't let it, so any growth there may be false. Near or below the simulated amounts of Cl*, DFT's layers rebuild the face or react, so their saturation is unsure, and a real face may go on reacting.", "rev-vdW-DF2": 748.0, "r²SCAN+rVV10": 798.0, "optB88-vdW": 798.0}, {"member": "[CuI]3", "note": "For this halide the functionals may err downhill. rev-vdW-DF2's enthalpy of 1/4 [CuI]4(g) → Cu(s) + 1/2 I2(g) at 25 °C is 0.16 eV, 62% under ωB97M-V's 0.42 (which uses the metal's measured sublimation), and optB88-vdW's is near it. So their growth, above all by the precursor alone, may be false or begin too cold. Any metal from the precursor by itself grows at this compound face's rates, though it would soon cover the face, so such growth may be false. In rev-vdW-DF2 CuI's dose is over 10,000 times its vapour pressure at 50 to 175 °C, so it would probably just condense there. The model doesn't let it, so any growth there may be false.", "rev-vdW-DF2": 348.0, "r²SCAN+rVV10": 398.0, "optB88-vdW": 373.0, "RPBE": 498.0}], "agreement": {"all methods but RPBE": {"on_each_member's_sign": {"agree": 5, "disagree": 0}, "on_each_pair's_order": {"agree": 8, "disagree": 0, "too_close_to_tell": 2}}, "all methods": {"on_each_member's_sign": {"agree": 5, "disagree": 0}, "on_each_pair's_order": {"agree": 6, "disagree": 0, "too_close_to_tell": 4}}, "r²SCAN+rVV10 against rev-vdW-DF2": {"on_each_member's_sign": {"agree": 5, "disagree": 0}, "on_each_pair's_order": {"agree": 9, "disagree": 0, "too_close_to_tell": 1}, "mean_difference": 35.0, "mean_absolute_difference_as_percent_of_the_mean_size": 6.1, "mean_absolute_difference_in_changes_between_members_as_percent_of_their_mean_size": 10.0}, "optB88-vdW against rev-vdW-DF2": {"on_each_member's_sign": {"agree": 5, "disagree": 0}, "on_each_pair's_order": {"agree": 9, "disagree": 0, "too_close_to_tell": 1}, "mean_absolute_difference_as_percent_of_the_mean_size": 4.4, "mean_absolute_difference_in_changes_between_members_as_percent_of_their_mean_size": 8.0}, "RPBE against rev-vdW-DF2": {"on_each_member's_sign": {"agree": 4, "disagree": 0}, "on_each_pair's_order": {"agree": 4, "disagree": 0, "too_close_to_tell": 2}, "mean_absolute_difference_as_percent_of_the_mean_size": 14.2, "mean_absolute_difference_in_changes_between_members_as_percent_of_their_mean_size": 50.8}}}, {"quantity": "the lowest temperature at which one dose of the precursor by itself leaves a C atom a nm² in broken ligands, in K", "methods_and_checks": ["Our own mean-field simulations of thermal ALD on one face of the film, every 25 °C from 50 to 650 °C, with rate constants from plane-wave DFT: rev-vdW-DF2's structures and vibrations, and each functional's single points. Doses are 10 Pa of the precursor for 2 s and 100 Pa of each co-reactant for 10 s. optB88-vdW is close kin to rev-vdW-DF2, and RPBE has no dispersion, which can give a molecule a false barrier to landing. The model has only the film's own surface and buries free carbon only where a quantity says so, so it can miss the decomposition that ends a real window. It assumes that by-products never return, so that an uphill cycle can run, that a dose of Si or B limits itself, and that just one layer of a compound film can react in a cycle, and mixes freely. It also assumes that H and a co-reactant's own species don't crowd the precursor's, though in DFT's layers they do. Many windows rest on that, so a note gives rev-vdW-DF2's value with shared crowding where it differs. Each cycle has its own list of steps, whose choice can change a carbon-bearing precursor's growth hundreds of times, and decide whether there is any. A full layer can jam, since a step's products need their whole size in it, which can give a false lack of growth. Growth can be very sensitive to those sizes: making one residue 7% smaller cut one cycle's a hundredfold, and giving fragments that differ only in H their own sizes, in place of one, moved some onsets by over 200 K, in several functionals alike. Growth counts as the film's where it's near its composition, the precursor doesn't go on depositing with its residues, and no one foreign solid stays favoured, with over one atom a nm² of its foreign elements on the face, through all the doses (in unlimited growth, the precursor's) of the last cycle, or of most of the last ones where they swing. One usually is after some dose, so a real film may be impure. Growth doesn't count as self-limited where a longer dose of the precursor, or of a co-reactant with Al or Zn, was found to raise the deposit steeply, to several layers. All four functionals put every checked deposition from a halide, a carbonyl or RuO4 too far uphill, by about half of its enthalpy's mean size, so a lack of growth, or etching, may be false even where they agree. This model missed our pass mark against published processes (70% of each outcome right, and temperatures within 50 K, better than guessing their median and 75% in order). So did an earlier version, whose cases guided its changes. It ran at its own doses, on flat faces, and is fitted to no case, but wasn't built blind to any. Growth counted, self-limited or not, at any temperature that the paper tried, unless one foreign solid stayed favoured. The figures are rev-vdW-DF2's. Its new cases are too few for a pass. Of 6 processes that grew the metal, it grew it in 3, but all of those are just old cases with one more dose. In 6 that grew an oxide or a nitride, it grew no metal, but nothing else either. For 7 precursors, its temperatures of decomposition were a mean 219 K from the published ones (42% of the absolute temperature; +162 K with its sign), or 120 K (23%; +40 K) if their carbon can become graphite, against 85 K for guessing their median. Many of the published ones are only upper bounds, and one is disputed. On the old cases, which are no test of the changes, it grew the metal in 19 of the 24 that did (RPBE in 4, and rev-vdW-DF2 in 2 if every adsorbate crowds every other), and wrongly in 3 of the 11 that didn't. It was off by 78 K (16%; +58 K) in 18 lowest reported temperatures of growth, against 47 K for guessing, and by 267 K (50%; +255 K) in 8 of decomposition, or 126 K (24%; +37 K) with graphite, against 86 K. Temperatures outside 50 to 650 °C count as those ends, and without graphite 9 of the 15 precursors didn't decompose below 650 °C. Most of the processes that grew the metal burn the ligands of Ru, Rh or Ir, and none confirms the model's growth from a chloride, or of a silicide or an aluminide. The model also missed our pass mark on published processes for Co, Cu, Ni, Pt, W and four nitrides, with no silicide or aluminide among them. They were listed beforehand, but the model was then changed after runs on closely related cycles, and a few weren't calculated. In rev-vdW-DF2 it grew the metal in 13 of 15 that did (7 if every adsorbate crowds every other, and 4 in RPBE), though two of those were only a Cu precursor's own decomposition. The count stayed at 13 until more of nitrogen's steps were added, which made it 14, but that came after these results had been seen, so the gain is no test. It grew the metal in just 2 of 12 more that had been set aside as poorer tests. It grew a conducting nitride in 2 of 10 that did, and only from 450 °C. Of 28 that gave an oxide, another nitride or nothing, it wrongly grew the conductor in 11 (4 with that crowding), and nothing in 14. With O₂ or O₃ as the only co-reactant, all 12 processes of Co, Cu, Ni and W really gave oxides, but it gave the metal in 7. It was off by a mean 122 K (23% of the absolute temperature; +89 K with its sign) in 11 lowest reported temperatures of growth, most of all on the nitrides, against 79 K for guessing their median. In 11 temperatures of decomposition, many only bounds and none on Cu or Ni, it was off by 264 K (51%; +264 K), or 135 K (26%; +84 K) with graphite, against 66 K. Those figures count as 650 °C the 2 that didn't grow below that, and the 7 that didn't decompose (1 with graphite)."], "members": [{"member": "Cu(P(CH3)3)(acac)", "note": "Perhaps lower in rev-vdW-DF2, r²SCAN+rVV10, optB88-vdW and RPBE. Any metal from the precursor by itself grows at this compound face's rates, though it would soon cover the face, so such growth may be false. The precursor's carbon has no sink in the model's main runs, so any that stays shuts the face, and limits the growth by assumption. A lack of deposition by the precursor alone, or a window's upper end, is therefore no sign that it's stable. In the other limit, if its carbon can also become graphite with no barrier, which may be too easy, the precursor alone still stops up to 650 °C in rev-vdW-DF2. Other residues, or fragments that don't reach bare C, can still shut the face, so that is no sign of stability either. Near or below the simulated amounts of O*, DFT's layers rebuild the face or react, so their saturation is unsure, and a real face may go on reacting.", "rev-vdW-DF2": 323.0, "r²SCAN+rVV10": 323.0, "optB88-vdW": 323.0, "RPBE": 323.0}, {"member": "Cu(P(CH3)3)Cp", "note": "With shared crowding, 498 K. As the precursor lands, a ligand already lets go of much of its hold on the metal, so its binding includes that, and its first barriers aren't those of the whole molecule. Whether a search finds such a form is partly chance, and can make similar precursors' binding differ by over 2 eV. The precursor's carbon has no sink in the model's main runs, so any that stays shuts the face, and limits the growth by assumption. A lack of deposition by the precursor alone, or a window's upper end, is therefore no sign that it's stable. In the other limit, if its carbon can also become graphite with no barrier, which may be too easy, the precursor alone first goes on depositing at 475 °C in rev-vdW-DF2. Only bare C atoms and chains become graphite, so any other fragments can jam the face, and delay that by over 100 K. Near or below the simulated amounts of CH3*, DFT's layers rebuild the face or react, so their saturation is unsure, and a real face may go on reacting.", "rev-vdW-DF2": 448.0, "r²SCAN+rVV10": 473.0, "optB88-vdW": 448.0, "RPBE": 448.0}, {"member": "Cu(acac)2", "note": "Perhaps lower in rev-vdW-DF2, r²SCAN+rVV10, optB88-vdW and RPBE. Any metal from the precursor by itself grows at this compound face's rates, though it would soon cover the face, so such growth may be false. As the precursor lands, a ligand already lets go of much of its hold on the metal, so its binding includes that, and its first barriers aren't those of the whole molecule. Whether a search finds such a form is partly chance, and can make similar precursors' binding differ by over 2 eV. The precursor's carbon has no sink in the model's main runs, so any that stays shuts the face, and limits the growth by assumption. A lack of deposition by the precursor alone, or a window's upper end, is therefore no sign that it's stable. In the other limit, if its carbon can also become graphite with no barrier, which may be too easy, the precursor alone still stops up to 650 °C in rev-vdW-DF2. Other residues, or fragments that don't reach bare C, can still shut the face, so that is no sign of stability either. Near or below the simulated amounts of O*, DFT's layers rebuild the face or react, so their saturation is unsure, and a real face may go on reacting.", "rev-vdW-DF2": 323.0, "r²SCAN+rVV10": 323.0, "optB88-vdW": 323.0, "RPBE": 323.0}, {"member": "Cu(dmap)2", "note": "None up to 923 K in RPBE. With shared crowding, 573 K. Any metal from the precursor by itself grows at this compound face's rates, though it would soon cover the face, so such growth may be false. As the precursor lands, a ligand already lets go of much of its hold on the metal, so its binding includes that, and its first barriers aren't those of the whole molecule. Whether a search finds such a form is partly chance, and can make similar precursors' binding differ by over 2 eV. The precursor's carbon has no sink in the model's main runs, so any that stays shuts the face, and limits the growth by assumption. A lack of deposition by the precursor alone, or a window's upper end, is therefore no sign that it's stable. In the other limit, if its carbon can also become graphite with no barrier, which may be too easy, the precursor alone first goes on depositing at 175 °C in rev-vdW-DF2. Only bare C atoms and chains become graphite, so any other fragments can jam the face, and delay that by over 100 K. Near or below the simulated amounts of O*, DFT's layers rebuild the face or react, so their saturation is unsure, and a real face may go on reacting.", "rev-vdW-DF2": 523.0, "r²SCAN+rVV10": 523.0, "optB88-vdW": 523.0}, {"member": "Cu(hfac)(cod)", "note": "Perhaps lower in rev-vdW-DF2, r²SCAN+rVV10, optB88-vdW and RPBE. As the precursor lands, a ligand already lets go of much of its hold on the metal, so its binding includes that, and its first barriers aren't those of the whole molecule. Whether a search finds such a form is partly chance, and can make similar precursors' binding differ by over 2 eV. The precursor's carbon has no sink in the model's main runs, so any that stays shuts the face, and limits the growth by assumption. A lack of deposition by the precursor alone, or a window's upper end, is therefore no sign that it's stable. In the other limit, if its carbon can also become graphite with no barrier, which may be too easy, the precursor alone still stops up to 650 °C in rev-vdW-DF2. Other residues, or fragments that don't reach bare C, can still shut the face, so that is no sign of stability either. Near or below the simulated amounts of F* and O*, DFT's layers rebuild the face or react, so their saturation is unsure, and a real face may go on reacting.", "rev-vdW-DF2": 323.0, "r²SCAN+rVV10": 323.0, "optB88-vdW": 323.0, "RPBE": 323.0}, {"member": "Cu(hfac)(vtms)", "note": "Perhaps lower in rev-vdW-DF2, r²SCAN+rVV10, optB88-vdW and RPBE. As the precursor lands, a ligand already lets go of much of its hold on the metal, so its binding includes that, and its first barriers aren't those of the whole molecule. Whether a search finds such a form is partly chance, and can make similar precursors' binding differ by over 2 eV. The precursor's carbon has no sink in the model's main runs, so any that stays shuts the face, and limits the growth by assumption. A lack of deposition by the precursor alone, or a window's upper end, is therefore no sign that it's stable. In the other limit, if its carbon can also become graphite with no barrier, which may be too easy, the precursor alone still stops up to 650 °C in rev-vdW-DF2. Other residues, or fragments that don't reach bare C, can still shut the face, so that is no sign of stability either. Near or below the simulated amounts of F* and O*, DFT's layers rebuild the face or react, so their saturation is unsure, and a real face may go on reacting.", "rev-vdW-DF2": 323.0, "r²SCAN+rVV10": 323.0, "optB88-vdW": 323.0, "RPBE": 323.0}, {"member": "Cu(hfac)2", "note": "Perhaps lower in rev-vdW-DF2, r²SCAN+rVV10, optB88-vdW and RPBE. As the precursor lands, a ligand already lets go of much of its hold on the metal, so its binding includes that, and its first barriers aren't those of the whole molecule. Whether a search finds such a form is partly chance, and can make similar precursors' binding differ by over 2 eV. The precursor's carbon has no sink in the model's main runs, so any that stays shuts the face, and limits the growth by assumption. A lack of deposition by the precursor alone, or a window's upper end, is therefore no sign that it's stable. In the other limit, if its carbon can also become graphite with no barrier, which may be too easy, the precursor alone still stops up to 650 °C in rev-vdW-DF2. Other residues, or fragments that don't reach bare C, can still shut the face, so that is no sign of stability either. Near or below the simulated amounts of F* and O*, DFT's layers rebuild the face or react, so their saturation is unsure, and a real face may go on reacting.", "rev-vdW-DF2": 323.0, "r²SCAN+rVV10": 323.0, "optB88-vdW": 323.0, "RPBE": 323.0}, {"member": "[Cu(Me-amd)]2", "note": "None up to 923 K in RPBE. With shared crowding, 498 K. Any metal from the precursor by itself grows at this compound face's rates, though it would soon cover the face, so such growth may be false. At 325 °C in rev-vdW-DF2 the deposit rises in step with the precursor's dose, though the precursor alone deposits almost nothing. That run has only the shared steps, and may crowd the precursor's own O, N or Si differently, so either result may be false. As the precursor lands, a ligand already lets go of much of its hold on the metal, so its binding includes that, and its first barriers aren't those of the whole molecule. Whether a search finds such a form is partly chance, and can make similar precursors' binding differ by over 2 eV. The precursor's carbon has no sink in the model's main runs, so any that stays shuts the face, and limits the growth by assumption. A lack of deposition by the precursor alone, or a window's upper end, is therefore no sign that it's stable. In the other limit, if its carbon can also become graphite with no barrier, which may be too easy, the precursor alone first goes on depositing at 225 °C in rev-vdW-DF2. Only bare C atoms and chains become graphite, so any other fragments can jam the face, and delay that by over 100 K. Near or below the simulated amounts of CH3*, DFT's layers rebuild the face or react, so their saturation is unsure, and a real face may go on reacting.", "rev-vdW-DF2": 523.0, "r²SCAN+rVV10": 573.0, "optB88-vdW": 498.0}, {"member": "[Cu(iPr-amd)]2", "note": "Any metal from the precursor by itself grows at this compound face's rates, though it would soon cover the face, so such growth may be false. As the precursor lands, a ligand already lets go of much of its hold on the metal, so its binding includes that, and its first barriers aren't those of the whole molecule. Whether a search finds such a form is partly chance, and can make similar precursors' binding differ by over 2 eV. The precursor's carbon has no sink in the model's main runs, so any that stays shuts the face, and limits the growth by assumption. A lack of deposition by the precursor alone, or a window's upper end, is therefore no sign that it's stable. In the other limit, if its carbon can also become graphite with no barrier, which may be too easy, the precursor alone first goes on depositing at 525 °C in rev-vdW-DF2. Only bare C atoms and chains become graphite, so any other fragments can jam the face, and delay that by over 100 K. Near or below the simulated amounts of CH3*, DFT's layers rebuild the face or react, so their saturation is unsure, and a real face may go on reacting.", "rev-vdW-DF2": 373.0, "r²SCAN+rVV10": 373.0, "optB88-vdW": 348.0, "RPBE": 498.0}], "agreement": {"all methods but RPBE": {"on_each_member's_sign": {"agree": 9, "disagree": 0}, "on_each_pair's_order": {"agree": 20, "disagree": 0, "too_close_to_tell": 16}}, "all methods": {"on_each_member's_sign": {"agree": 9, "disagree": 0}, "on_each_pair's_order": {"agree": 19, "disagree": 1, "too_close_to_tell": 16}}, "r²SCAN+rVV10 against rev-vdW-DF2": {"on_each_member's_sign": {"agree": 9, "disagree": 0}, "on_each_pair's_order": {"disagree": 0, "too_close_to_tell": 11}, "mean_difference": 8.33, "mean_absolute_difference_as_percent_of_the_mean_size": 2.2, "mean_absolute_difference_in_changes_between_members_as_percent_of_their_mean_size": 16.2}, "optB88-vdW against rev-vdW-DF2": {"on_each_member's_sign": {"agree": 9, "disagree": 0}, "on_each_pair's_order": {"agree": 20, "disagree": 0, "too_close_to_tell": 16}, "mean_difference": -5.56, "mean_absolute_difference_as_percent_of_the_mean_size": 1.4, "mean_absolute_difference_in_changes_between_members_as_percent_of_their_mean_size": 10.3}, "RPBE against rev-vdW-DF2": {"on_each_member's_sign": {"agree": 7, "disagree": 0}, "on_each_pair's_order": {"agree": 10, "disagree": 1, "too_close_to_tell": 10}, "mean_difference": 17.9, "mean_absolute_difference_as_percent_of_the_mean_size": 5.1, "mean_absolute_difference_in_changes_between_members_as_percent_of_their_mean_size": 78.9}}}, {"quantity": "the lowest temperature at which the precursor by itself goes on depositing if its carbon can also become graphite with no barrier, in K", "methods_and_checks": ["Our own mean-field simulations of thermal ALD on one face of the film, every 25 °C from 50 to 650 °C, with rate constants from plane-wave DFT: rev-vdW-DF2's structures and vibrations, and each functional's single points. Doses are 10 Pa of the precursor for 2 s and 100 Pa of each co-reactant for 10 s. optB88-vdW is close kin to rev-vdW-DF2, and RPBE has no dispersion, which can give a molecule a false barrier to landing. The model has only the film's own surface and buries free carbon only where a quantity says so, so it can miss the decomposition that ends a real window. It assumes that by-products never return, so that an uphill cycle can run, that a dose of Si or B limits itself, and that just one layer of a compound film can react in a cycle, and mixes freely. It also assumes that H and a co-reactant's own species don't crowd the precursor's, though in DFT's layers they do. Many windows rest on that, so a note gives rev-vdW-DF2's value with shared crowding where it differs. Each cycle has its own list of steps, whose choice can change a carbon-bearing precursor's growth hundreds of times, and decide whether there is any. A full layer can jam, since a step's products need their whole size in it, which can give a false lack of growth. Growth can be very sensitive to those sizes: making one residue 7% smaller cut one cycle's a hundredfold, and giving fragments that differ only in H their own sizes, in place of one, moved some onsets by over 200 K, in several functionals alike. Growth counts as the film's where it's near its composition, the precursor doesn't go on depositing with its residues, and no one foreign solid stays favoured, with over one atom a nm² of its foreign elements on the face, through all the doses (in unlimited growth, the precursor's) of the last cycle, or of most of the last ones where they swing. One usually is after some dose, so a real film may be impure. Growth doesn't count as self-limited where a longer dose of the precursor, or of a co-reactant with Al or Zn, was found to raise the deposit steeply, to several layers. All four functionals put every checked deposition from a halide, a carbonyl or RuO4 too far uphill, by about half of its enthalpy's mean size, so a lack of growth, or etching, may be false even where they agree. This model missed our pass mark against published processes (70% of each outcome right, and temperatures within 50 K, better than guessing their median and 75% in order). So did an earlier version, whose cases guided its changes. It ran at its own doses, on flat faces, and is fitted to no case, but wasn't built blind to any. Growth counted, self-limited or not, at any temperature that the paper tried, unless one foreign solid stayed favoured. The figures are rev-vdW-DF2's. Its new cases are too few for a pass. Of 6 processes that grew the metal, it grew it in 3, but all of those are just old cases with one more dose. In 6 that grew an oxide or a nitride, it grew no metal, but nothing else either. For 7 precursors, its temperatures of decomposition were a mean 219 K from the published ones (42% of the absolute temperature; +162 K with its sign), or 120 K (23%; +40 K) if their carbon can become graphite, against 85 K for guessing their median. Many of the published ones are only upper bounds, and one is disputed. On the old cases, which are no test of the changes, it grew the metal in 19 of the 24 that did (RPBE in 4, and rev-vdW-DF2 in 2 if every adsorbate crowds every other), and wrongly in 3 of the 11 that didn't. It was off by 78 K (16%; +58 K) in 18 lowest reported temperatures of growth, against 47 K for guessing, and by 267 K (50%; +255 K) in 8 of decomposition, or 126 K (24%; +37 K) with graphite, against 86 K. Temperatures outside 50 to 650 °C count as those ends, and without graphite 9 of the 15 precursors didn't decompose below 650 °C. Most of the processes that grew the metal burn the ligands of Ru, Rh or Ir, and none confirms the model's growth from a chloride, or of a silicide or an aluminide. The model also missed our pass mark on published processes for Co, Cu, Ni, Pt, W and four nitrides, with no silicide or aluminide among them. They were listed beforehand, but the model was then changed after runs on closely related cycles, and a few weren't calculated. In rev-vdW-DF2 it grew the metal in 13 of 15 that did (7 if every adsorbate crowds every other, and 4 in RPBE), though two of those were only a Cu precursor's own decomposition. The count stayed at 13 until more of nitrogen's steps were added, which made it 14, but that came after these results had been seen, so the gain is no test. It grew the metal in just 2 of 12 more that had been set aside as poorer tests. It grew a conducting nitride in 2 of 10 that did, and only from 450 °C. Of 28 that gave an oxide, another nitride or nothing, it wrongly grew the conductor in 11 (4 with that crowding), and nothing in 14. With O₂ or O₃ as the only co-reactant, all 12 processes of Co, Cu, Ni and W really gave oxides, but it gave the metal in 7. It was off by a mean 122 K (23% of the absolute temperature; +89 K with its sign) in 11 lowest reported temperatures of growth, most of all on the nitrides, against 79 K for guessing their median. In 11 temperatures of decomposition, many only bounds and none on Cu or Ni, it was off by 264 K (51%; +264 K), or 135 K (26%; +84 K) with graphite, against 66 K. Those figures count as 650 °C the 2 that didn't grow below that, and the 7 that didn't decompose (1 with graphite)."], "members": [{"member": "Cu(P(CH3)3)(acac)", "note": "No temperature can be given in rev-vdW-DF2, r²SCAN+rVV10, optB88-vdW and RPBE. Any metal from the precursor by itself grows at this compound face's rates, though it would soon cover the face, so such growth may be false. The precursor's carbon has no sink in the model's main runs, so any that stays shuts the face, and limits the growth by assumption. A lack of deposition by the precursor alone, or a window's upper end, is therefore no sign that it's stable. In the other limit, if its carbon can also become graphite with no barrier, which may be too easy, the precursor alone still stops up to 650 °C in rev-vdW-DF2. Other residues, or fragments that don't reach bare C, can still shut the face, so that is no sign of stability either. Near or below the simulated amounts of O*, DFT's layers rebuild the face or react, so their saturation is unsure, and a real face may go on reacting."}, {"member": "Cu(P(CH3)3)Cp", "note": "With shared crowding, 773 K. As the precursor lands, a ligand already lets go of much of its hold on the metal, so its binding includes that, and its first barriers aren't those of the whole molecule. Whether a search finds such a form is partly chance, and can make similar precursors' binding differ by over 2 eV. The precursor's carbon has no sink in the model's main runs, so any that stays shuts the face, and limits the growth by assumption. A lack of deposition by the precursor alone, or a window's upper end, is therefore no sign that it's stable. In the other limit, if its carbon can also become graphite with no barrier, which may be too easy, the precursor alone first goes on depositing at 475 °C in rev-vdW-DF2. Only bare C atoms and chains become graphite, so any other fragments can jam the face, and delay that by over 100 K. Near or below the simulated amounts of CH3*, DFT's layers rebuild the face or react, so their saturation is unsure, and a real face may go on reacting.", "rev-vdW-DF2": 748.0, "r²SCAN+rVV10": 773.0, "optB88-vdW": 748.0, "RPBE": 798.0}, {"member": "Cu(acac)2", "note": "No temperature can be given in rev-vdW-DF2, r²SCAN+rVV10, optB88-vdW and RPBE. Any metal from the precursor by itself grows at this compound face's rates, though it would soon cover the face, so such growth may be false. As the precursor lands, a ligand already lets go of much of its hold on the metal, so its binding includes that, and its first barriers aren't those of the whole molecule. Whether a search finds such a form is partly chance, and can make similar precursors' binding differ by over 2 eV. The precursor's carbon has no sink in the model's main runs, so any that stays shuts the face, and limits the growth by assumption. A lack of deposition by the precursor alone, or a window's upper end, is therefore no sign that it's stable. In the other limit, if its carbon can also become graphite with no barrier, which may be too easy, the precursor alone still stops up to 650 °C in rev-vdW-DF2. Other residues, or fragments that don't reach bare C, can still shut the face, so that is no sign of stability either. Near or below the simulated amounts of O*, DFT's layers rebuild the face or react, so their saturation is unsure, and a real face may go on reacting."}, {"member": "Cu(dmap)2", "note": "With shared crowding, 548 K. Any metal from the precursor by itself grows at this compound face's rates, though it would soon cover the face, so such growth may be false. As the precursor lands, a ligand already lets go of much of its hold on the metal, so its binding includes that, and its first barriers aren't those of the whole molecule. Whether a search finds such a form is partly chance, and can make similar precursors' binding differ by over 2 eV. The precursor's carbon has no sink in the model's main runs, so any that stays shuts the face, and limits the growth by assumption. A lack of deposition by the precursor alone, or a window's upper end, is therefore no sign that it's stable. In the other limit, if its carbon can also become graphite with no barrier, which may be too easy, the precursor alone first goes on depositing at 175 °C in rev-vdW-DF2. Only bare C atoms and chains become graphite, so any other fragments can jam the face, and delay that by over 100 K. Near or below the simulated amounts of O*, DFT's layers rebuild the face or react, so their saturation is unsure, and a real face may go on reacting.", "rev-vdW-DF2": 448.0, "r²SCAN+rVV10": 473.0, "optB88-vdW": 473.0, "RPBE": 473.0}, {"member": "Cu(hfac)(cod)", "note": "No temperature can be given in rev-vdW-DF2, r²SCAN+rVV10, optB88-vdW and RPBE. As the precursor lands, a ligand already lets go of much of its hold on the metal, so its binding includes that, and its first barriers aren't those of the whole molecule. Whether a search finds such a form is partly chance, and can make similar precursors' binding differ by over 2 eV. The precursor's carbon has no sink in the model's main runs, so any that stays shuts the face, and limits the growth by assumption. A lack of deposition by the precursor alone, or a window's upper end, is therefore no sign that it's stable. In the other limit, if its carbon can also become graphite with no barrier, which may be too easy, the precursor alone still stops up to 650 °C in rev-vdW-DF2. Other residues, or fragments that don't reach bare C, can still shut the face, so that is no sign of stability either. Near or below the simulated amounts of F* and O*, DFT's layers rebuild the face or react, so their saturation is unsure, and a real face may go on reacting."}, {"member": "Cu(hfac)(vtms)", "note": "No temperature can be given in rev-vdW-DF2, r²SCAN+rVV10, optB88-vdW and RPBE. As the precursor lands, a ligand already lets go of much of its hold on the metal, so its binding includes that, and its first barriers aren't those of the whole molecule. Whether a search finds such a form is partly chance, and can make similar precursors' binding differ by over 2 eV. The precursor's carbon has no sink in the model's main runs, so any that stays shuts the face, and limits the growth by assumption. A lack of deposition by the precursor alone, or a window's upper end, is therefore no sign that it's stable. In the other limit, if its carbon can also become graphite with no barrier, which may be too easy, the precursor alone still stops up to 650 °C in rev-vdW-DF2. Other residues, or fragments that don't reach bare C, can still shut the face, so that is no sign of stability either. Near or below the simulated amounts of F* and O*, DFT's layers rebuild the face or react, so their saturation is unsure, and a real face may go on reacting."}, {"member": "Cu(hfac)2", "note": "No temperature can be given in rev-vdW-DF2, r²SCAN+rVV10, optB88-vdW and RPBE. As the precursor lands, a ligand already lets go of much of its hold on the metal, so its binding includes that, and its first barriers aren't those of the whole molecule. Whether a search finds such a form is partly chance, and can make similar precursors' binding differ by over 2 eV. The precursor's carbon has no sink in the model's main runs, so any that stays shuts the face, and limits the growth by assumption. A lack of deposition by the precursor alone, or a window's upper end, is therefore no sign that it's stable. In the other limit, if its carbon can also become graphite with no barrier, which may be too easy, the precursor alone still stops up to 650 °C in rev-vdW-DF2. Other residues, or fragments that don't reach bare C, can still shut the face, so that is no sign of stability either. Near or below the simulated amounts of F* and O*, DFT's layers rebuild the face or react, so their saturation is unsure, and a real face may go on reacting."}, {"member": "[Cu(Me-amd)]2", "note": "Any metal from the precursor by itself grows at this compound face's rates, though it would soon cover the face, so such growth may be false. At 325 °C in rev-vdW-DF2 the deposit rises in step with the precursor's dose, though the precursor alone deposits almost nothing. That run has only the shared steps, and may crowd the precursor's own O, N or Si differently, so either result may be false. As the precursor lands, a ligand already lets go of much of its hold on the metal, so its binding includes that, and its first barriers aren't those of the whole molecule. Whether a search finds such a form is partly chance, and can make similar precursors' binding differ by over 2 eV. The precursor's carbon has no sink in the model's main runs, so any that stays shuts the face, and limits the growth by assumption. A lack of deposition by the precursor alone, or a window's upper end, is therefore no sign that it's stable. In the other limit, if its carbon can also become graphite with no barrier, which may be too easy, the precursor alone first goes on depositing at 225 °C in rev-vdW-DF2. Only bare C atoms and chains become graphite, so any other fragments can jam the face, and delay that by over 100 K. Near or below the simulated amounts of CH3*, DFT's layers rebuild the face or react, so their saturation is unsure, and a real face may go on reacting.", "rev-vdW-DF2": 498.0, "r²SCAN+rVV10": 548.0, "optB88-vdW": 498.0, "RPBE": 523.0}, {"member": "[Cu(iPr-amd)]2", "note": "With shared crowding, 823 K. Any metal from the precursor by itself grows at this compound face's rates, though it would soon cover the face, so such growth may be false. As the precursor lands, a ligand already lets go of much of its hold on the metal, so its binding includes that, and its first barriers aren't those of the whole molecule. Whether a search finds such a form is partly chance, and can make similar precursors' binding differ by over 2 eV. The precursor's carbon has no sink in the model's main runs, so any that stays shuts the face, and limits the growth by assumption. A lack of deposition by the precursor alone, or a window's upper end, is therefore no sign that it's stable. In the other limit, if its carbon can also become graphite with no barrier, which may be too easy, the precursor alone first goes on depositing at 525 °C in rev-vdW-DF2. Only bare C atoms and chains become graphite, so any other fragments can jam the face, and delay that by over 100 K. Near or below the simulated amounts of CH3*, DFT's layers rebuild the face or react, so their saturation is unsure, and a real face may go on reacting.", "rev-vdW-DF2": 798.0, "r²SCAN+rVV10": 823.0, "optB88-vdW": 773.0, "RPBE": 723.0}], "agreement": {"all methods but RPBE": {"on_each_member's_sign": {"agree": 4, "disagree": 0}, "on_each_pair's_order": {"agree": 4, "disagree": 0, "too_close_to_tell": 2}}, "all methods": {"on_each_member's_sign": {"agree": 4, "disagree": 0}, "on_each_pair's_order": {"agree": 4, "disagree": 1, "too_close_to_tell": 1}}, "r²SCAN+rVV10 against rev-vdW-DF2": {"on_each_member's_sign": {"agree": 4, "disagree": 0}, "on_each_pair's_order": {"agree": 6, "disagree": 0}, "mean_difference": 31.2, "mean_absolute_difference_as_percent_of_the_mean_size": 5.0, "mean_absolute_difference_in_changes_between_members_as_percent_of_their_mean_size": 5.8}, "optB88-vdW against rev-vdW-DF2": {"on_each_member's_sign": {"agree": 4, "disagree": 0}, "on_each_pair's_order": {"agree": 4, "disagree": 0, "too_close_to_tell": 2}, "mean_difference": 0.0, "mean_absolute_difference_as_percent_of_the_mean_size": 2.0, "mean_absolute_difference_in_changes_between_members_as_percent_of_their_mean_size": 11.5}, "RPBE against rev-vdW-DF2": {"on_each_member's_sign": {"agree": 4, "disagree": 0}, "on_each_pair's_order": {"agree": 5, "disagree": 1}, "mean_difference": 6.25, "mean_absolute_difference_as_percent_of_the_mean_size": 7.0, "mean_absolute_difference_in_changes_between_members_as_percent_of_their_mean_size": 28.8}}}, {"quantity": "the width of the film's window of self-limited growth up to 400 °C, in K (25 for each temperature in it)", "methods_and_checks": ["Our own mean-field simulations of thermal ALD on one face of the film, every 25 °C from 50 to 650 °C, with rate constants from plane-wave DFT: rev-vdW-DF2's structures and vibrations, and each functional's single points. Doses are 10 Pa of the precursor for 2 s and 100 Pa of each co-reactant for 10 s. optB88-vdW is close kin to rev-vdW-DF2, and RPBE has no dispersion, which can give a molecule a false barrier to landing. The model has only the film's own surface and buries free carbon only where a quantity says so, so it can miss the decomposition that ends a real window. It assumes that by-products never return, so that an uphill cycle can run, that a dose of Si or B limits itself, and that just one layer of a compound film can react in a cycle, and mixes freely. It also assumes that H and a co-reactant's own species don't crowd the precursor's, though in DFT's layers they do. Many windows rest on that, so a note gives rev-vdW-DF2's value with shared crowding where it differs. Each cycle has its own list of steps, whose choice can change a carbon-bearing precursor's growth hundreds of times, and decide whether there is any. A full layer can jam, since a step's products need their whole size in it, which can give a false lack of growth. Growth can be very sensitive to those sizes: making one residue 7% smaller cut one cycle's a hundredfold, and giving fragments that differ only in H their own sizes, in place of one, moved some onsets by over 200 K, in several functionals alike. Growth counts as the film's where it's near its composition, the precursor doesn't go on depositing with its residues, and no one foreign solid stays favoured, with over one atom a nm² of its foreign elements on the face, through all the doses (in unlimited growth, the precursor's) of the last cycle, or of most of the last ones where they swing. One usually is after some dose, so a real film may be impure. Growth doesn't count as self-limited where a longer dose of the precursor, or of a co-reactant with Al or Zn, was found to raise the deposit steeply, to several layers. All four functionals put every checked deposition from a halide, a carbonyl or RuO4 too far uphill, by about half of its enthalpy's mean size, so a lack of growth, or etching, may be false even where they agree. This model missed our pass mark against published processes (70% of each outcome right, and temperatures within 50 K, better than guessing their median and 75% in order). So did an earlier version, whose cases guided its changes. It ran at its own doses, on flat faces, and is fitted to no case, but wasn't built blind to any. Growth counted, self-limited or not, at any temperature that the paper tried, unless one foreign solid stayed favoured. The figures are rev-vdW-DF2's. Its new cases are too few for a pass. Of 6 processes that grew the metal, it grew it in 3, but all of those are just old cases with one more dose. In 6 that grew an oxide or a nitride, it grew no metal, but nothing else either. For 7 precursors, its temperatures of decomposition were a mean 219 K from the published ones (42% of the absolute temperature; +162 K with its sign), or 120 K (23%; +40 K) if their carbon can become graphite, against 85 K for guessing their median. Many of the published ones are only upper bounds, and one is disputed. On the old cases, which are no test of the changes, it grew the metal in 19 of the 24 that did (RPBE in 4, and rev-vdW-DF2 in 2 if every adsorbate crowds every other), and wrongly in 3 of the 11 that didn't. It was off by 78 K (16%; +58 K) in 18 lowest reported temperatures of growth, against 47 K for guessing, and by 267 K (50%; +255 K) in 8 of decomposition, or 126 K (24%; +37 K) with graphite, against 86 K. Temperatures outside 50 to 650 °C count as those ends, and without graphite 9 of the 15 precursors didn't decompose below 650 °C. Most of the processes that grew the metal burn the ligands of Ru, Rh or Ir, and none confirms the model's growth from a chloride, or of a silicide or an aluminide. The model also missed our pass mark on published processes for Co, Cu, Ni, Pt, W and four nitrides, with no silicide or aluminide among them. They were listed beforehand, but the model was then changed after runs on closely related cycles, and a few weren't calculated. In rev-vdW-DF2 it grew the metal in 13 of 15 that did (7 if every adsorbate crowds every other, and 4 in RPBE), though two of those were only a Cu precursor's own decomposition. The count stayed at 13 until more of nitrogen's steps were added, which made it 14, but that came after these results had been seen, so the gain is no test. It grew the metal in just 2 of 12 more that had been set aside as poorer tests. It grew a conducting nitride in 2 of 10 that did, and only from 450 °C. Of 28 that gave an oxide, another nitride or nothing, it wrongly grew the conductor in 11 (4 with that crowding), and nothing in 14. With O₂ or O₃ as the only co-reactant, all 12 processes of Co, Cu, Ni and W really gave oxides, but it gave the metal in 7. It was off by a mean 122 K (23% of the absolute temperature; +89 K with its sign) in 11 lowest reported temperatures of growth, most of all on the nitrides, against 79 K for guessing their median. In 11 temperatures of decomposition, many only bounds and none on Cu or Ni, it was off by 264 K (51%; +264 K), or 135 K (26%; +84 K) with graphite, against 66 K. Those figures count as 650 °C the 2 that didn't grow below that, and the 7 that didn't decompose (1 with graphite)."], "members": [{"member": "Cu(P(CH3)3)(acac)", "note": "Any metal from the precursor by itself grows at this compound face's rates, though it would soon cover the face, so such growth may be false. The precursor's carbon has no sink in the model's main runs, so any that stays shuts the face, and limits the growth by assumption. A lack of deposition by the precursor alone, or a window's upper end, is therefore no sign that it's stable. In the other limit, if its carbon can also become graphite with no barrier, which may be too easy, the precursor alone still stops up to 650 °C in rev-vdW-DF2. Other residues, or fragments that don't reach bare C, can still shut the face, so that is no sign of stability either. Near or below the simulated amounts of O*, DFT's layers rebuild the face or react, so their saturation is unsure, and a real face may go on reacting.", "rev-vdW-DF2": 0.0, "r²SCAN+rVV10": 0.0, "optB88-vdW": 0.0, "RPBE": 0.0}, {"member": "Cu(P(CH3)3)Cp", "note": "As the precursor lands, a ligand already lets go of much of its hold on the metal, so its binding includes that, and its first barriers aren't those of the whole molecule. Whether a search finds such a form is partly chance, and can make similar precursors' binding differ by over 2 eV. The precursor's carbon has no sink in the model's main runs, so any that stays shuts the face, and limits the growth by assumption. A lack of deposition by the precursor alone, or a window's upper end, is therefore no sign that it's stable. In the other limit, if its carbon can also become graphite with no barrier, which may be too easy, the precursor alone first goes on depositing at 475 °C in rev-vdW-DF2. Only bare C atoms and chains become graphite, so any other fragments can jam the face, and delay that by over 100 K. At 325 to 350 °C in RPBE the cycles don't settle, but swing, and their mean is given. Such swings need the model's uniform layer, and may not be real. In rev-vdW-DF2 at 300 to 400 °C a dose converts or removes nearly all of the main solid in the one layer within reach, so with a deeper reach it might go on. Near or below the simulated amounts of CH3* and Cl*, DFT's layers rebuild the face or react, so their saturation is unsure, and a real face may go on reacting.", "rev-vdW-DF2": 0.0, "r²SCAN+rVV10": 0.0, "optB88-vdW": 0.0, "RPBE": 0.0}, {"member": "Cu(acac)2", "note": "Any metal from the precursor by itself grows at this compound face's rates, though it would soon cover the face, so such growth may be false. As the precursor lands, a ligand already lets go of much of its hold on the metal, so its binding includes that, and its first barriers aren't those of the whole molecule. Whether a search finds such a form is partly chance, and can make similar precursors' binding differ by over 2 eV. The precursor's carbon has no sink in the model's main runs, so any that stays shuts the face, and limits the growth by assumption. A lack of deposition by the precursor alone, or a window's upper end, is therefore no sign that it's stable. In the other limit, if its carbon can also become graphite with no barrier, which may be too easy, the precursor alone still stops up to 650 °C in rev-vdW-DF2. Other residues, or fragments that don't reach bare C, can still shut the face, so that is no sign of stability either. At 250 °C in RPBE the cycles don't settle, but swing, and their mean is given. Such swings need the model's uniform layer, and may not be real. Near or below the simulated amounts of O*, DFT's layers rebuild the face or react, so their saturation is unsure, and a real face may go on reacting.", "rev-vdW-DF2": 0.0, "r²SCAN+rVV10": 0.0, "optB88-vdW": 0.0, "RPBE": 0.0}, {"member": "Cu(dmap)2", "note": "Any metal from the precursor by itself grows at this compound face's rates, though it would soon cover the face, so such growth may be false. As the precursor lands, a ligand already lets go of much of its hold on the metal, so its binding includes that, and its first barriers aren't those of the whole molecule. Whether a search finds such a form is partly chance, and can make similar precursors' binding differ by over 2 eV. The precursor's carbon has no sink in the model's main runs, so any that stays shuts the face, and limits the growth by assumption. A lack of deposition by the precursor alone, or a window's upper end, is therefore no sign that it's stable. In the other limit, if its carbon can also become graphite with no barrier, which may be too easy, the precursor alone first goes on depositing at 175 °C in rev-vdW-DF2. Only bare C atoms and chains become graphite, so any other fragments can jam the face, and delay that by over 100 K. In rev-vdW-DF2 at 375 to 400 °C a dose converts or removes nearly all of the main solid in the one layer within reach, so with a deeper reach it might go on. Near or below the simulated amounts of Cl* and O*, DFT's layers rebuild the face or react, so their saturation is unsure, and a real face may go on reacting.", "rev-vdW-DF2": 0.0, "r²SCAN+rVV10": 0.0, "optB88-vdW": 0.0, "RPBE": 0.0}, {"member": "Cu(hfac)(cod)", "note": "As the precursor lands, a ligand already lets go of much of its hold on the metal, so its binding includes that, and its first barriers aren't those of the whole molecule. Whether a search finds such a form is partly chance, and can make similar precursors' binding differ by over 2 eV. The precursor's carbon has no sink in the model's main runs, so any that stays shuts the face, and limits the growth by assumption. A lack of deposition by the precursor alone, or a window's upper end, is therefore no sign that it's stable. In the other limit, if its carbon can also become graphite with no barrier, which may be too easy, the precursor alone still stops up to 650 °C in rev-vdW-DF2. Other residues, or fragments that don't reach bare C, can still shut the face, so that is no sign of stability either. Near or below the simulated amounts of F* and O*, DFT's layers rebuild the face or react, so their saturation is unsure, and a real face may go on reacting.", "rev-vdW-DF2": 0.0, "r²SCAN+rVV10": 0.0, "optB88-vdW": 0.0, "RPBE": 0.0}, {"member": "Cu(hfac)(vtms)", "note": "As the precursor lands, a ligand already lets go of much of its hold on the metal, so its binding includes that, and its first barriers aren't those of the whole molecule. Whether a search finds such a form is partly chance, and can make similar precursors' binding differ by over 2 eV. The precursor's carbon has no sink in the model's main runs, so any that stays shuts the face, and limits the growth by assumption. A lack of deposition by the precursor alone, or a window's upper end, is therefore no sign that it's stable. In the other limit, if its carbon can also become graphite with no barrier, which may be too easy, the precursor alone still stops up to 650 °C in rev-vdW-DF2. Other residues, or fragments that don't reach bare C, can still shut the face, so that is no sign of stability either. Near or below the simulated amounts of F* and O*, DFT's layers rebuild the face or react, so their saturation is unsure, and a real face may go on reacting.", "rev-vdW-DF2": 0.0, "r²SCAN+rVV10": 0.0, "optB88-vdW": 0.0, "RPBE": 0.0}, {"member": "Cu(hfac)2", "note": "As the precursor lands, a ligand already lets go of much of its hold on the metal, so its binding includes that, and its first barriers aren't those of the whole molecule. Whether a search finds such a form is partly chance, and can make similar precursors' binding differ by over 2 eV. The precursor's carbon has no sink in the model's main runs, so any that stays shuts the face, and limits the growth by assumption. A lack of deposition by the precursor alone, or a window's upper end, is therefore no sign that it's stable. In the other limit, if its carbon can also become graphite with no barrier, which may be too easy, the precursor alone still stops up to 650 °C in rev-vdW-DF2. Other residues, or fragments that don't reach bare C, can still shut the face, so that is no sign of stability either. Near or below the simulated amounts of F* and O*, DFT's layers rebuild the face or react, so their saturation is unsure, and a real face may go on reacting.", "rev-vdW-DF2": 0.0, "r²SCAN+rVV10": 0.0, "optB88-vdW": 0.0, "RPBE": 0.0}, {"member": "[Cu(Me-amd)]2", "note": "Any metal from the precursor by itself grows at this compound face's rates, though it would soon cover the face, so such growth may be false. At 325 °C in rev-vdW-DF2 the deposit rises in step with the precursor's dose, though the precursor alone deposits almost nothing. That run has only the shared steps, and may crowd the precursor's own O, N or Si differently, so either result may be false. As the precursor lands, a ligand already lets go of much of its hold on the metal, so its binding includes that, and its first barriers aren't those of the whole molecule. Whether a search finds such a form is partly chance, and can make similar precursors' binding differ by over 2 eV. The precursor's carbon has no sink in the model's main runs, so any that stays shuts the face, and limits the growth by assumption. A lack of deposition by the precursor alone, or a window's upper end, is therefore no sign that it's stable. In the other limit, if its carbon can also become graphite with no barrier, which may be too easy, the precursor alone first goes on depositing at 225 °C in rev-vdW-DF2. Only bare C atoms and chains become graphite, so any other fragments can jam the face, and delay that by over 100 K. Growth counts as self-limited at 250 to 300 °C in rev-vdW-DF2; 250 to 325 °C in optB88-vdW, though it's unlimited at a lower temperature. Only thresholds tell the two apart, so it may still rise in step with the dose. In rev-vdW-DF2 at 325 and 375 to 400 °C a dose converts or removes nearly all of the main solid in the one layer within reach, so with a deeper reach it might go on. Near or below the simulated amounts of CH3* and Cl*, DFT's layers rebuild the face or react, so their saturation is unsure, and a real face may go on reacting.", "rev-vdW-DF2": 0.0, "r²SCAN+rVV10": 0.0, "optB88-vdW": 0.0, "RPBE": 0.0}, {"member": "[Cu(iPr-amd)]2", "note": "Any metal from the precursor by itself grows at this compound face's rates, though it would soon cover the face, so such growth may be false. As the precursor lands, a ligand already lets go of much of its hold on the metal, so its binding includes that, and its first barriers aren't those of the whole molecule. Whether a search finds such a form is partly chance, and can make similar precursors' binding differ by over 2 eV. The precursor's carbon has no sink in the model's main runs, so any that stays shuts the face, and limits the growth by assumption. A lack of deposition by the precursor alone, or a window's upper end, is therefore no sign that it's stable. In the other limit, if its carbon can also become graphite with no barrier, which may be too easy, the precursor alone first goes on depositing at 525 °C in rev-vdW-DF2. Only bare C atoms and chains become graphite, so any other fragments can jam the face, and delay that by over 100 K. Growth counts as self-limited at 625 to 650 °C in RPBE, though it's unlimited at a lower temperature. Only thresholds tell the two apart, so it may still rise in step with the dose. At 275 °C in optB88-vdW, where no growth is given, Cu starts to deposit within 200 more cycles, though perhaps not as the pure film. A functional was run so long at one temperature at most, so growth may start late at others too. Near or below the simulated amounts of CH3* and Cl*, DFT's layers rebuild the face or react, so their saturation is unsure, and a real face may go on reacting.", "rev-vdW-DF2": 0.0, "r²SCAN+rVV10": 0.0, "optB88-vdW": 0.0, "RPBE": 0.0}, {"member": "[CuCl]3", "note": "For this halide the functionals may err downhill. rev-vdW-DF2's enthalpy of 1/4 [CuCl]4(g) → Cu(s) + 1/2 Cl2(g) at 25 °C is 0.72 eV, 28% under ωB97M-V's 1.00 (which uses the metal's measured sublimation), and optB88-vdW's is near it. So their growth, above all by the precursor alone, may be false or begin too cold. Any metal from the precursor by itself grows at this compound face's rates, though it would soon cover the face, so such growth may be false. In rev-vdW-DF2 CuCl's dose is over 10,000 times its vapour pressure at 50 °C, so it would probably just condense there. The model doesn't let it, so any growth there may be false. Growth counts as self-limited at 575 to 650 °C in RPBE, though it's unlimited at a lower temperature. Only thresholds tell the two apart, so it may still rise in step with the dose. In rev-vdW-DF2 at 325 to 400 °C a dose converts or removes nearly all of the main solid in the one layer within reach, so with a deeper reach it might go on. Near or below the simulated amounts of CH3* and Cl*, DFT's layers rebuild the face or react, so their saturation is unsure, and a real face may go on reacting.", "rev-vdW-DF2": 0.0, "optB88-vdW": 0.0}, {"member": "[CuI]3", "note": "For this halide the functionals may err downhill. rev-vdW-DF2's enthalpy of 1/4 [CuI]4(g) → Cu(s) + 1/2 I2(g) at 25 °C is 0.16 eV, 62% under ωB97M-V's 0.42 (which uses the metal's measured sublimation), and optB88-vdW's is near it. So their growth, above all by the precursor alone, may be false or begin too cold. Any metal from the precursor by itself grows at this compound face's rates, though it would soon cover the face, so such growth may be false. In rev-vdW-DF2 CuI's dose is over 10,000 times its vapour pressure at 50 to 175 °C, so it would probably just condense there. The model doesn't let it, so any growth there may be false. Near or below the simulated amounts of CH3* and Cl*, DFT's layers rebuild the face or react, so their saturation is unsure, and a real face may go on reacting.", "rev-vdW-DF2": 0.0, "r²SCAN+rVV10": 0.0, "optB88-vdW": 0.0, "RPBE": 0.0}]}]}